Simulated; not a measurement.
{"material": "amorphous Si₈₄Ti₁₀Sc₆ oxynitride with 10% N", "family": "silicate, aluminate and oxynitride glasses", "design": {"Al": 0, "Mg": 0, "Sr": 0, "La": 0, "Y": 0, "Sc": 6, "Ta": 0, "Ti": 10, "nitrogen": 10}, "nominal_atomic_percent": {"Si": 29.2, "Ti": 3.48, "Sc": 2.09, "O": 58.71, "N": 6.52}, "method": "One small cell of this glass, which a learned potential quenched from the melt. r²SCAN in the DFT code relaxed the atoms without spin, in a cell whose volume the potential had set, and HSE06 was run on the result. A gap lies between a cell's highest filled and lowest empty levels at Γ, so tail and defect states count. The formation energy is from the elements' crystals and O₂ and N₂ molecules, with no correction. The quench is many orders of magnitude faster than any real melt's, and the glass has no hydrogen or pores, so a deposited film may be denser or lighter. This composition may crystallise, unmix or lose nitrogen when it is really melted.", "check_against_measurements": "None of these values has been checked against measurements.", "atoms_in_the_cell": {"N": 5, "O": 46, "Sc": 1, "Si": 23, "Ti": 3}, "shows_crystalline_order": false, "formation_energy_ev_per_atom": -2.725, "r2scan_gap_ev": 2.607, "hse06_gap_ev": 3.731, "relaxation": {"converged": true, "steps": 6, "energy_change_ev": -0.155, "largest_force_left_ev_per_angstrom": 0.034}, "structure_from_the_learned_potential": {"cubic_cell_side_angstrom": 10.403, "positions_angstrom": {"N": [[0.924, 5.614, 2.554], [1.111, 1.005, 10.209], [7.992, 1.761, 0.078], [2.862, 3.82, 3.596], [6.964, 1.761, 7.732]], "O": [[7.6, 9.884, 9.046], [4.727, 1.78, 3.458], [6.625, 5.988, 5.434], [1.282, 5.145, 5.131], [6.585, 2.764, 5.013], [9.259, 1.786, 3.113], [4.41, 5.517, 9.746], [1.59, 5.859, 10.27], [5.076, 3.643, 8.175], [0.181, 9.179, 3.797], [9.016, 7.778, 2.164], [6.715, 2.62, 2.131], [4.12, 1.338, 7.747], [5.444, 4.422, 3.537], [0.419, 9.328, 9.293], [3.532, 8.424, 6.329], [0.82, 2.518, 4.769], [4.883, 6.594, 7.271], [9.518, 1.058, 8.255], [9.769, 6.801, 4.526], [5.458, 1.9, 10.041], [0.77, 3.576, 0.675], [7.027, 10.365, 2.778], [6.597, 6.564, 2.755], [2.715, 3.126, 6.36], [6.881, 5.372, 8.145], [3.118, 7.549, 9.057], [9.55, 10.141, 1.191], [2.121, 0.549, 3.291], [2.706, 8.411, 3.79], [1.588, 0.88, 7.476], [6.899, 7.575, 10.066], [8.878, 2.072, 5.736], [4.303, 6.576, 4.306], [3.435, 6.387, 1.481], [2.318, 2.966, 8.944], [5.214, 8.949, 8.44], [6.85, 0.282, 5.483], [8.038, 8.682, 4.477], [7.258, 7.804, 7.391], [5.316, 8.964, 4.348], [6.525, 4.249, 0.043], [9.365, 5.494, 0.6], [9.394, 4.222, 4.12], [3.06, 2.395, 1.067], [1.551, 9.133, 1.488]], "Sc": [[7.819, 6.632, 1.152]], "Si": [[9.65, 2.629, 4.428], [0.057, 5.453, 4.03], [4.111, 7.932, 7.81], [2.68, 2.092, 7.613], [0.567, 9.913, 0.448], [3.982, 8.173, 4.769], [5.895, 2.881, 3.564], [8.033, 1.029, 8.914], [6.636, 2.682, 0.48], [7.319, 1.719, 6.035], [5.864, 5.912, 3.99], [5.405, 2.076, 8.396], [1.807, 2.515, 0.032], [9.328, 8.125, 3.677], [0.557, 0.464, 8.662], [6.779, 8.542, 8.803], [6.795, 9.67, 4.234], [3.129, 6.378, 10.24], [6.486, 6.432, 6.982], [1.96, 3.641, 5.042], [5.692, 4.793, 9.119], [1.615, 9.432, 3.106], [0.49, 5.181, 0.901]], "Ti": [[8.327, 0.895, 1.831], [3.059, 2.062, 2.847], [2.778, 5.662, 3.035]]}}, "structure_relaxed_by_dft": {"cubic_cell_side_angstrom": 10.403, "positions_angstrom": {"N": [[0.961, 5.644, 2.544], [1.108, 1.027, 10.233], [7.992, 1.738, 0.078], [2.844, 3.758, 3.597], [6.951, 1.734, 7.729]], "O": [[7.622, 9.861, 9.058], [4.752, 1.779, 3.414], [6.644, 5.99, 5.43], [1.322, 5.146, 5.104], [6.581, 2.759, 4.994], [9.262, 1.814, 3.118], [4.374, 5.488, 9.699], [1.546, 5.877, 10.208], [5.051, 3.612, 8.154], [0.175, 9.201, 3.83], [9.059, 7.796, 2.171], [6.734, 2.652, 2.118], [4.108, 1.319, 7.74], [5.439, 4.447, 3.531], [0.407, 9.341, 9.329], [3.519, 8.443, 6.335], [0.797, 2.519, 4.82], [4.889, 6.612, 7.253], [9.517, 1.048, 8.266], [9.789, 6.803, 4.529], [5.455, 1.882, 10.025], [0.795, 3.606, 0.708], [7.054, 10.364, 2.796], [6.609, 6.597, 2.776], [2.714, 3.118, 6.375], [6.857, 5.355, 8.129], [3.12, 7.566, 9.05], [9.553, 10.174, 1.205], [2.118, 0.56, 3.288], [2.701, 8.425, 3.803], [1.578, 0.884, 7.505], [6.882, 7.555, 10.052], [8.863, 2.089, 5.744], [4.292, 6.583, 4.31], [3.388, 6.295, 1.441], [2.319, 2.969, 8.959], [5.219, 8.957, 8.428], [6.864, 0.271, 5.489], [8.034, 8.649, 4.494], [7.26, 7.795, 7.384], [5.326, 8.954, 4.373], [6.505, 4.226, 0.005], [9.35, 5.494, 0.652], [9.415, 4.237, 4.107], [3.074, 2.415, 1.067], [1.53, 9.131, 1.516]], "Sc": [[7.831, 6.685, 1.162]], "Si": [[9.638, 2.646, 4.44], [0.08, 5.464, 4.028], [4.123, 7.941, 7.803], [2.676, 2.09, 7.633], [0.578, 9.928, 0.473], [3.975, 8.182, 4.783], [5.899, 2.905, 3.541], [8.035, 1.006, 8.914], [6.642, 2.671, 0.46], [7.312, 1.714, 6.027], [5.87, 5.943, 3.995], [5.391, 2.054, 8.391], [1.804, 2.538, 0.045], [9.337, 8.127, 3.692], [0.554, 0.468, 8.69], [6.778, 8.528, 8.793], [6.807, 9.653, 4.241], [3.096, 6.35, 10.179], [6.493, 6.432, 6.979], [1.957, 3.62, 5.049], [5.677, 4.769, 9.088], [1.603, 9.443, 3.131], [0.483, 5.207, 0.886]], "Ti": [[8.342, 0.901, 1.848], [3.08, 2.043, 2.815], [2.798, 5.623, 3.012]]}}, "run_times": ["a learned potential's quench at 7 K/ps in LAMMPS, 4 melts to a run, 4 runs (400 atoms): 3,967 to 5,258 s each on 4 vCPUs (AMD EPYC).", "a learned potential's quench of 6 small cells in LAMMPS (78 atoms): 327 s on 4 vCPUs (AMD EPYC).", "r²SCAN relaxation, 6 runs (78 to 83 atoms): 53 to 210 s each on 16 vCPUs (AMD EPYC, Intel Xeon).", "r²SCAN single point, 6 runs (78 to 83 atoms): 10 to 21 s each on 16 vCPUs (AMD EPYC, Intel Xeon).", "HSE06 single point, 6 runs (78 to 83 atoms): 20 to 40 s each on 16 vCPUs (AMD EPYC, Intel Xeon)."]}